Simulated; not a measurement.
{"material": "amorphous Si₇₁Ta₁₉Ti₁₀ oxynitride with 39% N", "family": "silicate, aluminate and oxynitride glasses", "design": {"Al": 0, "Mg": 0, "Sr": 0, "La": 0, "Y": 0, "Sc": 0, "Ta": 19, "Ti": 10, "nitrogen": 39}, "nominal_atomic_percent": {"Si": 25.79, "Ta": 6.9, "Ti": 3.63, "O": 38.84, "N": 24.83}, "method": "One small cell of this glass, which a learned potential quenched from the melt. r²SCAN in the DFT code relaxed the atoms without spin, in a cell whose volume the potential had set, and HSE06 was run on the result. A gap lies between a cell's highest filled and lowest empty levels at Γ, so tail and defect states count. The formation energy is from the elements' crystals and O₂ and N₂ molecules, with no correction. The quench is many orders of magnitude faster than any real melt's, and the glass has no hydrogen or pores, so a deposited film may be denser or lighter. This composition may crystallise, unmix or lose nitrogen when it is really melted.", "check_against_measurements": "None of these values has been checked against measurements.", "atoms_in_the_cell": {"N": 20, "O": 31, "Si": 21, "Ta": 6, "Ti": 2}, "shows_crystalline_order": false, "formation_energy_ev_per_atom": -2.081, "r2scan_gap_ev": 1.989, "hse06_gap_ev": 2.849, "relaxation": {"converged": true, "steps": 8, "energy_change_ev": -0.313, "largest_force_left_ev_per_angstrom": 0.043}, "structure_from_the_learned_potential": {"cubic_cell_side_angstrom": 10.276, "positions_angstrom": {"N": [[5.038, 1.993, 9.118], [0.659, 7.318, 0.305], [4.573, 0.179, 7.286], [1.491, 2.355, 0.382], [6.557, 3.241, 1.028], [3.744, 9.779, 10.122], [9.876, 4.681, 9.968], [8.603, 8.231, 9.4], [8.759, 6.746, 1.499], [9.295, 9.503, 1.521], [9.377, 0.105, 7.575], [7.374, 1.256, 2.737], [9.074, 2.025, 0.562], [1.316, 8.367, 7.753], [9.855, 7.16, 6.013], [7.585, 3.385, 8.773], [1.228, 9.277, 4.495], [3.67, 4.089, 1.844], [2.291, 0.705, 2.292], [5.541, 2.975, 3.855]], "O": [[10.261, 2.599, 8.352], [10.064, 0.894, 3.174], [10.021, 4.802, 4.723], [7.973, 6.293, 4.183], [6.339, 9.771, 9.337], [3.502, 0.036, 4.839], [2.758, 6.655, 5.549], [7.35, 8.297, 7.279], [6.012, 7.16, 9.372], [6.084, 3.535, 6.537], [3.395, 6.874, 9.549], [4.91, 0.757, 2.186], [5.199, 4.71, 9.501], [1.025, 9.886, 10.193], [0.552, 5.271, 2.228], [2.664, 3.641, 8.416], [8.948, 9.77, 4.851], [8.727, 3.631, 2.73], [8.517, 2.513, 6.431], [4.644, 6.189, 7.36], [5.935, 0.283, 4.728], [7.106, 8.356, 2.88], [0.456, 1.415, 5.752], [6.186, 5.989, 2.314], [1.093, 3.068, 3.251], [4.911, 5.35, 4.952], [8.16, 5.119, 6.59], [3.717, 3.009, 5.882], [4.888, 8.17, 5.576], [2.196, 1.3, 8.136], [3.406, 8.854, 2.54]], "Si": [[9.123, 3.291, 9.607], [4.795, 9.837, 5.735], [2.585, 9.816, 3.608], [7.961, 2.535, 1.754], [4.377, 6.634, 5.848], [9.717, 1.614, 7.03], [6.964, 8.348, 8.881], [0.104, 0.289, 4.654], [3.692, 10.158, 1.495], [5.822, 1.321, 3.443], [1.617, 2.579, 8.994], [10.132, 5.81, 0.843], [7.597, 3.671, 7.084], [8.966, 5.849, 5.383], [5.038, 3.73, 5.311], [6.048, 3.283, 9.627], [10.194, 4.174, 3.244], [9.392, 8.085, 0.609], [4.762, 6.189, 8.978], [4.922, 0.246, 8.983], [7.559, 6.782, 2.688]], "Ta": [[2.057, 8.329, 9.581], [1.341, 7.839, 5.914], [9.27, 8.584, 7.582], [8.227, 9.851, 3.074], [0.346, 0.803, 1.189], [5.437, 4.252, 2.291]], "Ti": [[3.722, 2.193, 7.576], [2.367, 2.793, 1.985]]}}, "structure_relaxed_by_dft": {"cubic_cell_side_angstrom": 10.276, "positions_angstrom": {"N": [[5.008, 1.993, 9.14], [0.64, 7.344, 0.276], [4.585, 0.17, 7.307], [1.503, 2.346, 0.399], [6.551, 3.283, 1.058], [3.727, 9.741, 10.132], [9.895, 4.69, 9.975], [8.552, 8.216, 9.345], [8.722, 6.744, 1.44], [9.3, 9.489, 1.534], [9.37, 0.12, 7.595], [7.372, 1.256, 2.738], [9.076, 2.033, 0.56], [1.297, 8.395, 7.75], [9.826, 7.192, 5.998], [7.584, 3.413, 8.786], [1.279, 9.266, 4.566], [3.716, 4.07, 1.695], [2.281, 0.663, 2.289], [5.478, 2.938, 3.858]], "O": [[10.265, 2.604, 8.368], [10.061, 0.852, 3.205], [10.073, 4.779, 4.742], [8.017, 6.253, 4.132], [6.324, 9.799, 9.411], [3.557, 0.104, 4.821], [2.767, 6.637, 5.561], [7.213, 8.399, 7.287], [5.944, 7.181, 9.38], [6.113, 3.536, 6.529], [3.342, 6.882, 9.419], [4.88, 0.75, 2.205], [5.195, 4.702, 9.439], [1.01, 9.927, 10.168], [0.528, 5.329, 2.251], [2.674, 3.634, 8.422], [8.959, 9.749, 4.904], [8.77, 3.612, 2.762], [8.547, 2.54, 6.435], [4.696, 6.157, 7.316], [5.986, 0.249, 4.735], [7.135, 8.357, 2.912], [0.461, 1.425, 5.754], [6.159, 6.009, 2.304], [1.166, 3.095, 3.219], [4.921, 5.329, 4.905], [8.171, 5.132, 6.566], [3.726, 3.024, 5.932], [4.874, 8.165, 5.558], [2.19, 1.288, 8.16], [3.447, 8.836, 2.595]], "Si": [[9.13, 3.309, 9.624], [4.809, 9.839, 5.753], [2.616, 9.817, 3.642], [7.982, 2.548, 1.76], [4.393, 6.624, 5.817], [9.733, 1.624, 7.037], [6.905, 8.377, 8.919], [0.119, 0.252, 4.693], [3.7, 10.1, 1.504], [5.81, 1.286, 3.455], [1.621, 2.575, 9.006], [10.131, 5.822, 0.845], [7.616, 3.692, 7.096], [8.994, 5.833, 5.352], [5.04, 3.713, 5.329], [6.036, 3.281, 9.641], [10.244, 4.178, 3.243], [9.336, 8.095, 0.563], [4.75, 6.178, 8.937], [4.909, 0.244, 9.006], [7.543, 6.776, 2.655]], "Ta": [[2.044, 8.324, 9.553], [1.348, 7.79, 5.956], [9.114, 8.616, 7.487], [8.242, 9.854, 3.089], [0.377, 0.79, 1.207], [5.41, 4.255, 2.333]], "Ti": [[3.715, 2.205, 7.605], [2.441, 2.761, 1.958]]}}, "run_times": ["a learned potential's quench at 7 K/ps in LAMMPS, 4 melts to a run, 4 runs (399 to 402 atoms): 3,301 to 3,812 s each on 4 vCPUs (AMD EPYC).", "a learned potential's quench of 6 small cells in LAMMPS (77 atoms): 192 s on 4 vCPUs (AMD EPYC).", "r²SCAN relaxation, 6 runs (77 to 80 atoms): 28 to 45 s each on 16 vCPUs (AMD EPYC, Intel Xeon).", "r²SCAN single point, 6 runs (77 to 80 atoms): 5 to 16 s each on 16 vCPUs (AMD EPYC, Intel Xeon).", "HSE06 single point, 6 runs (77 to 80 atoms): 14 to 30 s each on 16 vCPUs (AMD EPYC, Intel Xeon)."]}